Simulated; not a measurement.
{"formula": "FrBaTaS4", "space_group": "P2_1/m", "property": "band gap", "method": {"name": "HSE06, without phonons or spin–orbit coupling, but for the values that name the coupling", "program": "dft", "known_error": "In our tests on 150 semiconductors to which it gave 1 to 4 eV, HSE06 missed the measured gap by 0.3 eV on average, and was up to about 1 eV too narrow in ionic ones."}, "notes": ["HSE06's band edges were sought on its k-mesh, at points where the ground state's bands lie at or near their edges, and where its own levels pointed to a narrower gap. So a place that symmetry doesn't fix is usually taken from those bands, and is only rough.", "The change that spin–orbit coupling makes to the gap is from HSE06 made self-consistent with it.", "Coordinates of k are in the reciprocal axes of the conventional cell.", "The remaining notes are on the crystal's structure and ground state.", "Nearly all the compounds of Fr from which the hull is built are copies of like elements' compounds, so a missing competing phase is likelier than usual."], "structure": {"cell": {"a": 6.807, "b": 7.074, "c": 10.044, "beta": 110.75}, "sites": [["Fr", "2e", 0.1551, 0.25, 0.4134], ["Ba", "2e", 0.2825, 0.25, 0.972], ["Ta", "2e", 0.6736, 0.25, 0.7989], ["S", "2e", 0.857, 0.25, 0.0382], ["S", "2e", 0.8971, 0.25, 0.6777], ["S", "4f", 0.5395, 0.0061, 0.2482]], "relaxed_in": "r²SCAN+rVV10", "starting_structure": "a guess, made by putting other elements into another crystal's structure, with its cell estimated from like compounds, by learned potentials and a fit to DFT's volumes"}, "values": {"band_gap_eV": 3.57, "gap_type": "indirect", "valence_top_at": "zone-boundary point k = (0.5, 0, −0.5)", "conduction_bottom_at": "near k = (0.05, 0, −0.27)", "least_direct_gap_eV": 3.65, "least_direct_gap_at": "zone-boundary point k = (0.5, 0, −0.5)", "band_gap_with_spin_orbit_eV": 3.56, "least_direct_gap_with_spin_orbit_eV": 3.63}, "ground_state": {"method": "r²SCAN+rVV10", "program": "dft", "energy_above_hull_meV_per_atom": 0, "band_gap_eV": 2.95, "band_gap_with_spin_orbit_eV": 2.94, "magnetic_order": "none"}, "run_times": {"this_property": ["HSE06 single point with band energies (14 atoms, 24 k-points, bands at 7 k-points): 22 s on 32 vCPUs (Intel Xeon).", "HSE06 single point with band energies (14 atoms, 12 k-points, bands at 2 k-points): 20 s on 16 vCPUs (Intel Xeon).", "HSE06+SOC single point with band energies (14 atoms, 12 k-points, bands at 2 k-points): 10 min on 32 vCPUs (Intel Xeon).", "Together these used 5.6 vCPU-hours."]}}